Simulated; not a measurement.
{"material": "VRh3", "structure_type": "space group Pm-3m", "space_group": "Pm-3m (221)", "method": "Plane-wave PAW DFT, on a perfect, fully ordered crystal. r²SCAN, PBEsol and RPBE each relaxed it at 0 K within its space group, and searched its primitive cell for a lower electronic or magnetic state. Each keeps its own lattice. The main method is r²SCAN, whose lattice and moments any further method takes, with no such search. Spin–orbit coupling is left out unless it's named. The values are thermal means at 295 K over the interpolated bands' Fermi surface, of both spins. ρλ is the resistivity times the mean free path if every state has the same path, and at equal specularity and reflection a lower one usually means that walls and grain boundaries cost less. Its mean is that of the mean conductivity. The ballistic conductance is per area of the named plane. Sheets are counted in the double-zone scheme where the space group sticks bands together. A separate HSE06 run did search for a lower state, and the doubts give its result. These values have no lab check of their own.", "conventional_cell_by_method": {"r²SCAN": {"a_A": 3.7742}, "PBEsol": {"a_A": 3.7554}, "RPBE": {"a_A": 3.8253}}, "primitive_cell_in_r²SCAN": {"vectors_A": [[3.7742, 0.0, 0.0], [0.0, 3.7742, 0.0], [0.0, 0.0, 3.7742]], "fractional_sites": [["V", 0.0, 0.0, 0.0], ["Rh", 0.0, 0.5, 0.5], ["Rh", 0.5, 0.0, 0.5], ["Rh", 0.5, 0.5, 0.0]]}, "doubts": ["Some of these results are doubtful; see the notes after them."], "by_method": {"r²SCAN": {"rho_lambda_1e-16_ohm_m2": 9.27, "ballistic_conductance_1e15_S_m2": {"(001)": 0.843, "(110)": 0.785, "(111)": 0.802, "mean over all planes": 0.809}, "area_of_both_spins_per_A2": 33.0, "mean_speed_1e5_m_s": 6.06, "states_per_eV_and_atom": 0.516}, "PBEsol": {"rho_lambda_1e-16_ohm_m2": 9.03, "ballistic_conductance_1e15_S_m2": {"(001)": 0.862, "(110)": 0.807, "(111)": 0.824, "mean over all planes": 0.83}, "area_of_both_spins_per_A2": 33.8, "mean_speed_1e5_m_s": 5.81, "states_per_eV_and_atom": 0.559}, "RPBE": {"rho_lambda_1e-16_ohm_m2": 9.33, "ballistic_conductance_1e15_S_m2": {"(001)": 0.835, "(110)": 0.781, "(111)": 0.797, "mean over all planes": 0.803}, "area_of_both_spins_per_A2": 32.7, "mean_speed_1e5_m_s": 5.48, "states_per_eV_and_atom": 0.604}, "r²SCAN with spin–orbit coupling": {"rho_lambda_1e-16_ohm_m2": 9.36, "ballistic_conductance_1e15_S_m2": {"(001)": 0.835, "(110)": 0.778, "(111)": 0.795, "mean over all planes": 0.801}, "area_of_both_spins_per_A2": 32.7, "mean_speed_1e5_m_s": 6.0, "states_per_eV_and_atom": 0.516}, "LAK": {"rho_lambda_1e-16_ohm_m2": 9.41, "ballistic_conductance_1e15_S_m2": {"(001)": 0.832, "(110)": 0.773, "(111)": 0.789, "mean over all planes": 0.797}, "area_of_both_spins_per_A2": 32.5, "mean_speed_1e5_m_s": 6.12, "states_per_eV_and_atom": 0.496}, "TASK": {"rho_lambda_1e-16_ohm_m2": 8.84, "ballistic_conductance_1e15_S_m2": {"(001)": 0.884, "(110)": 0.824, "(111)": 0.842, "mean over all planes": 0.849}, "area_of_both_spins_per_A2": 34.6, "mean_speed_1e5_m_s": 6.22, "states_per_eV_and_atom": 0.541}, "HSE06": {"rho_lambda_1e-16_ohm_m2": 10.2, "ballistic_conductance_1e15_S_m2": {"(001)": 0.766, "(110)": 0.72, "(111)": 0.729, "mean over all planes": 0.738}, "area_of_both_spins_per_A2": 30.1, "mean_speed_1e5_m_s": 7.2, "states_per_eV_and_atom": 0.389}}, "mean_rho_lambda": {"range_across_methods_as_percent_of_their_mean": 14.0, "over_copper's_in_the_same_functional": {"r²SCAN": 1.41, "PBEsol": 1.39, "RPBE": 1.35, "r²SCAN with spin–orbit coupling": 1.42, "LAK": 1.43, "TASK": 1.34, "HSE06": 1.54}}, "sheets_in_r²SCAN_at_0_K_with_at_least_1_percent_of_the_area": [{"copies": 1, "form": "closed, around holes", "percent_of_the_area": 18.0, "mean_speed_1e5_m_s": 6.69}, {"copies": 3, "form": "closed, around electrons", "percent_of_the_area": 48.0, "mean_speed_1e5_m_s": 4.8}, {"copies": 1, "form": "closed, around holes", "percent_of_the_area": 14.0, "mean_speed_1e5_m_s": 4.93}, {"copies": 1, "form": "closed, around holes", "percent_of_the_area": 6.5, "mean_speed_1e5_m_s": 9.6}, {"copies": 1, "form": "closed, around holes", "percent_of_the_area": 6.0, "mean_speed_1e5_m_s": 10.1}, {"copies": 1, "form": "closed, around holes", "percent_of_the_area": 3.5, "mean_speed_1e5_m_s": 7.89}, {"copies": 1, "form": "closed, around holes", "percent_of_the_area": 3.1, "mean_speed_1e5_m_s": 8.66}, {"copies": 1, "form": "closed, around holes", "percent_of_the_area": 1.1, "mean_speed_1e5_m_s": 9.05}, {"copies": 1, "form": "closed, around holes", "percent_of_the_area": 1.1, "mean_speed_1e5_m_s": 9.12}], "percent_of_the_projected_states_within_0.1_eV_of_the_Fermi_level_in_r²SCAN": {"V s": 2, "V p": 1, "V d": 26, "Rh s": 3, "Rh p": 3, "Rh d": 65}, "notes_on_the_results": {"doubts": ["In HSE06 the program warned of a possible lower state, with a gap or unpaired spins, though true metals can get that warning too. A search of the primitive cell found one 1.4 meV an atom lower, with moments of up to 0.47 µB. All other HSE06 values here are of the higher state. In HSE06 the lower one's mean ρλ is 9.48e-16 Ω m², or 0.933 times the higher one's. Hybrids tend to overstate metals' magnetism, and no finer mesh was tried, so the real crystal may have no such state."]}, "run_times": ["r²SCAN relaxation of the crystal, with a search for lower electronic states, in the DFT code (4 atoms): 48 s on 32 vCPUs (AMD EPYC 9755).", "PBEsol relaxation of the crystal, with a search for lower electronic states, in the DFT code (4 atoms): 29 s on 32 vCPUs (AMD EPYC 9755).", "RPBE relaxation of the crystal, with a search for lower electronic states, in the DFT code (4 atoms): 28 s on 32 vCPUs (AMD EPYC 9755).", "r²SCAN Fermi surface, in the DFT code (4 atoms): 7 s on 16 vCPUs (AMD EPYC).", "PBEsol Fermi surface, in the DFT code (4 atoms): 39 s on 16 vCPUs (Intel Xeon).", "RPBE Fermi surface, in the DFT code (4 atoms): 6 s on 16 vCPUs (Intel Xeon 6975P-C).", "r²SCAN with spin–orbit coupling Fermi surface, in the DFT code (4 atoms): 14 s on 16 vCPUs (Intel Xeon 6975P-C).", "LAK Fermi surface, in the DFT code (4 atoms): 8 s on 16 vCPUs (AMD EPYC).", "TASK Fermi surface, in the DFT code (4 atoms): 5 s on 16 vCPUs (AMD EPYC 9R45).", "HSE06 Fermi surface, in the DFT code (4 atoms): 11 s on 16 vCPUs (AMD EPYC).", "HSE06 Fermi surface after a search for lower electronic states, in the DFT code (4 atoms): 182 s on 16 vCPUs (Intel Xeon)."]}